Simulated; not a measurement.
{"material": "R-3c TeO₃(11-20) on Fm-3m Rb₂TeCl₆(110)", "family": "junctions of semiconductors and insulators", "design": {"substrate": "Rb2TeCl6", "film": "TeO3", "fit": 1}, "method": "One abrupt interface between two stoichiometric slabs in vacuum, at 0 K, with the film strained to the substrate. Indices are on the axes of each space group's standard setting. Each crystal was relaxed beforehand in r²SCAN+rVV10 in VASP. The learned potential PET-MAD ranked its faces and endings, and with D3 chose the arrangement, and but for magnetic metals and some other magnets set the film's thinning and inner displacements and each slab's far face, which DFT holds as they are. r²SCAN+rVV10 in our DFT code (PAW, 480 eV, dipole correction) relaxed up to 6 Å on each side of the interface, and the same atoms of each slab alone, for up to three pairs of endings. The values are those of the pair with the highest work of separation less the cost of its two cuts, which is the potential's less what the bare slabs gain in DFT. Band edges are those of the unstrained bulk crystals in HSE06, plus any spin–orbit shift from r²SCAN in VASP, lined up by the atoms' potentials in each slab's middle, and followed to the interface along any field there.", "check_against_measurements": {"summary": "The valence offsets were compared with published measurements on 103 pairs, whatever face was measured, and the conduction offsets on 40, many of them derived from measured gaps. They were 0.91 and 0.93 eV off (root mean square). Half of the valence offsets were within 0.38 eV, but 19 missed by over 1 eV, and the worst by 3.9 eV. Sorted afterwards, those with a face that is said to be made neutral by a partly filled plane, or with a warning of a field, did no better than predicting no change, and those with a gap of over 6 eV were about 1.2 eV off. The work and the dipole are unchecked. About a fifth of the library was added after this comparison: most of its magnets, ordered alloys and semimetals, every crystal of over 24 atoms, and those with Pr, Nd or a noble gas.", "properties": {"valence offset": {"bar": "missed, with a mean error in a change of 0.92 eV, against a bar of 0.35 and 1.76 for predicting no change", "least_change_taken_as_resolved": "0.95 eV"}, "conduction offset": {"bar": "missed, with a mean error in a change of 0.70 eV, against a bar of 0.35 and 1.42 for predicting no change", "least_change_taken_as_resolved": "0.95 eV"}}}, "known_limit": "Our DFT code often warns that a k-mesh, which is shifted off Γ, lacks the crystal's symmetry. For 107 bulk crystals with that warning, the HSE06 gaps were within 0.1 eV of VASP's. Its effect on the slabs is untested.", "warnings": ["Nothing tests how far the two crystals would react in time, or whether this interface could be grown. Other faces, endings or oxygen contents can give very different values."], "caution": "Some of these results are doubtful; see the notes after them.", "substrate": {"formula": "Rb2TeCl6", "space_group": "Fm-3m", "lattice_lengths_A": [10.144, 10.144, 10.144], "face": "(110)", "cells_in_the_ending": 1, "outer_planes_before_relaxing": "Cl₂, Rb₂TeCl₂ at 1.8 Å (the cut goes through a plane of Cl₄, and leaves it partly filled, with Cl₂)", "on_the_relaxed_bare_face": "each element's outermost atom lies at a depth of 0.0 Å for Cl, 1.7 Å for Te and 2.0 Å for Rb", "hse06_gap_eV": 3.07, "r2scan_rvv10_gap_without_spin_orbit_coupling_eV": 2.66, "spin_orbit_coupling_included": true, "bare_ionisation_energy_eV": 6.94, "bare_electron_affinity_eV": 3.87}, "film": {"formula": "TeO3", "space_group": "R-3c", "lattice_lengths_A": [4.883, 4.883, 13.041], "face": "(11-20)", "cells_in_the_ending": 1, "outer_planes_before_relaxing": "O₃, Te₂ at 0.9 Å, O₃ at 1.7 Å, O₃ at 2.5 Å", "on_the_relaxed_bare_face": "each element's outermost atom lies at a depth of 0.0 Å for O and 1.5 Å for Te", "note": "The lattice lengths are the unstrained crystal's, and the bare levels the strained film's.", "hse06_gap_eV": 3.15, "r2scan_rvv10_gap_without_spin_orbit_coupling_eV": 2.13, "spin_orbit_coupling_included": true, "bare_ionisation_energy_eV": 11.31, "bare_electron_affinity_eV": 8.16}, "fit": "2 cells of TeO₃(11-20) on 1 of Rb₂TeCl₆(110), with [2-201] along [1-10], in 72.8 Å² and 182 atoms; the film is strained by +3.9% and −4.7% in the plane and +0.9% along its normal", "values": {"valence_offset_eV": -1.67, "conduction_offset_eV": -1.6, "work_of_separation_J_per_m2": 0.67, "shortest_distance_across_A": 2.38, "interface_dipole_eV": 2.69, "alignment": "staggered (type II), with the lower conduction edge in TeO₃ and the higher valence edge in Rb₂TeCl₆"}, "standard_errors": {}, "definitions": {"valence_offset_eV": "The film's valence edge less the substrate's.", "conduction_offset_eV": "The film's conduction edge less the substrate's.", "work_of_separation_J_per_m2": "The energy to part the interface into two relaxed slabs, with the film still strained.", "shortest_distance_across_A": "The shortest distance between an atom of the substrate and one of the film.", "interface_dipole_eV": "How far joining raises the film's levels against the substrate's, from where a common vacuum level puts them."}, "search": ["the learned potential PET-MAD, with D3's dispersion, relaxed 32 placings of 2 pairs of endings, and has a work of separation of 0.61 J/m² for this one", "Rb₂TeCl₆ ends, before relaxing and in one cell of its face, in Cl₂, Rb₂TeCl₂ at 1.8 Å (the cut goes through a plane of Cl₄, and leaves it partly filled, with Cl₂)", "TeO₃ ends, before relaxing and in one cell of its face, in O₃, Te₂ at 0.9 Å, O₃ at 1.7 Å, O₃ at 2.5 Å"], "other_endings": [], "bonding": "shortest distance across 2.38 Å (Te–Cl, the film's atom first); contacts within 1.17 times their covalent radii and 0.7 Å of both atoms' shortest: Te–Cl 2.7 per nm² at 2.38–2.48 Å, O–Rb 5.5 per nm² at 2.65–3.29 Å", "structure": {"cell_A": [[7.173, 0.0, 0.0], [0.0, 10.144, 0.0], [0.0, 0.0, 56.0]], "symbols": "Cl Cl Rb Rb Te Cl Cl Cl Cl Cl Cl Rb Rb Te Cl Cl Cl Cl Cl Cl Rb Rb Te Cl Cl Cl Cl Cl Cl Rb Rb Te Cl Cl Cl Cl Cl Cl Rb Rb Te Cl Cl Cl Cl Cl Cl Rb Rb Te Cl Cl Cl Cl O O O Te Te O O O O O O Te Te O O O O O O Te Te O O O O O O Te Te O O O O O O Te Te O O O O O O Te Te O O O O O O Te Te O O O O O O Te Te O O O O O O Te Te O O O O O O Te Te O O O O O O Te Te O O O O O O Te Te O O O O O O Te Te O O O O O O Te Te O O O O O O Te Te O O O O O O Te Te O O O", "substrate_atoms": 54, "positions_from_the_learned_potential_A": [[1.71, 5.08, 6.89], [5.47, 5.08, 6.9], [0.0, 7.41, 8.88], [0.0, 2.74, 8.86], [3.59, 5.08, 8.54], [3.58, 2.52, 8.63], [3.59, 7.62, 8.65], [5.4, 0.01, 10.4], [1.77, 0.0, 10.4], [5.35, 5.07, 10.46], [1.83, 5.07, 10.46], [3.59, 2.57, 12.22], [3.59, 7.57, 12.23], [0.0, 0.0, 12.24], [7.17, 7.6, 12.28], [0.0, 2.54, 12.28], [1.79, 5.07, 14.03], [5.38, 5.07, 14.03], [1.8, 0.0, 14.04], [5.38, 0.0, 14.04], [0.0, 7.61, 15.83], [7.17, 2.54, 15.83], [3.59, 5.07, 15.83], [3.59, 2.53, 15.83], [3.59, 7.61, 15.83], [5.38, 0.0, 17.62], [1.8, 0.0, 17.62], [5.38, 5.07, 17.63], [1.79, 5.07, 17.63], [3.59, 2.54, 19.42], [3.59, 7.61, 19.42], [0.0, 0.0, 19.42], [0.0, 7.6, 19.42], [0.0, 2.54, 19.42], [1.79, 5.07, 21.21], [5.38, 5.07, 21.21], [1.8, 0.0, 21.21], [5.38, 0.0, 21.21], [7.17, 7.67, 23.11], [7.15, 2.51, 23.19], [3.59, 5.07, 23.0], [3.63, 2.52, 22.98], [3.56, 7.61, 23.02], [5.18, 0.02, 25.45], [1.42, 0.09, 24.84], [5.41, 5.09, 24.76], [1.74, 4.98, 24.75], [3.7, 2.95, 26.62], [3.24, 7.24, 26.68], [7.04, 10.12, 26.98], [7.13, 7.61, 26.37], [7.07, 2.45, 26.78], [2.59, 0.56, 28.19], [5.42, 7.06, 29.0], [5.23, 7.74, 49.11], [2.89, 5.96, 49.09], [0.48, 6.88, 48.31], [2.3, 6.79, 47.62], [5.82, 6.95, 47.62], [4.06, 6.88, 46.77], [6.27, 5.22, 46.86], [1.85, 8.53, 46.85], [1.72, 5.92, 46.03], [6.41, 7.84, 46.04], [4.06, 9.41, 45.84], [5.85, 9.44, 45.15], [2.27, 9.39, 45.15], [0.47, 9.41, 44.46], [2.76, 7.77, 44.26], [5.36, 5.99, 44.26], [5.35, 8.5, 43.54], [2.77, 5.25, 43.55], [0.48, 6.87, 43.34], [2.27, 6.87, 42.63], [5.85, 6.88, 42.63], [4.06, 6.87, 41.94], [6.38, 5.23, 41.76], [1.74, 8.52, 41.76], [1.74, 5.98, 41.03], [6.38, 7.77, 41.03], [4.06, 9.41, 40.85], [5.86, 9.41, 40.16], [2.27, 9.41, 40.16], [0.48, 9.41, 39.48], [2.79, 7.77, 39.29], [5.33, 5.98, 39.29], [5.33, 8.52, 38.57], [2.79, 5.23, 38.57], [0.48, 6.87, 38.38], [2.27, 6.87, 37.7], [5.85, 6.88, 37.7], [4.06, 6.87, 37.01], [6.38, 5.23, 36.83], [1.74, 8.52, 36.83], [1.74, 5.98, 36.1], [6.38, 7.77, 36.1], [4.06, 9.41, 35.92], [5.86, 9.41, 35.23], [2.27, 9.41, 35.24], [0.48, 9.41, 34.51], [2.81, 7.78, 34.38], [5.32, 5.95, 34.35], [5.34, 8.51, 33.64], [2.76, 5.24, 33.59], [0.49, 6.83, 33.49], [2.29, 6.9, 32.78], [5.87, 6.88, 32.79], [4.09, 6.94, 32.04], [6.32, 5.31, 31.78], [1.85, 8.55, 31.93], [1.72, 6.08, 31.14], [6.55, 7.91, 31.35], [4.1, 9.53, 30.81], [5.78, 4.38, 30.19], [2.21, 4.54, 30.19], [0.41, 4.5, 29.52], [2.63, 7.79, 29.19], [5.25, 4.04, 28.5], [5.23, 2.67, 49.11], [2.89, 0.89, 49.09], [0.48, 1.81, 48.31], [2.3, 1.72, 47.62], [5.82, 1.88, 47.62], [4.06, 1.81, 46.77], [6.27, 0.15, 46.86], [1.85, 3.45, 46.85], [1.72, 0.84, 46.03], [6.41, 2.76, 46.04], [4.06, 4.34, 45.84], [5.85, 4.36, 45.15], [2.27, 4.31, 45.15], [0.47, 4.34, 44.46], [2.76, 2.69, 44.26], [5.36, 0.91, 44.26], [5.35, 3.43, 43.54], [2.77, 0.18, 43.55], [0.48, 1.8, 43.34], [2.27, 1.8, 42.63], [5.85, 1.8, 42.63], [4.06, 1.8, 41.94], [6.38, 0.16, 41.76], [1.74, 3.44, 41.76], [1.74, 0.91, 41.03], [6.38, 2.7, 41.03], [4.06, 4.34, 40.85], [5.86, 4.34, 40.16], [2.27, 4.34, 40.16], [0.48, 4.34, 39.48], [2.79, 2.7, 39.29], [5.33, 0.91, 39.29], [5.33, 3.45, 38.57], [2.79, 0.16, 38.57], [0.48, 1.8, 38.38], [2.27, 1.8, 37.7], [5.85, 1.8, 37.7], [4.06, 1.8, 37.01], [6.38, 0.16, 36.83], [1.74, 3.44, 36.83], [1.74, 0.91, 36.1], [6.38, 2.7, 36.1], [4.06, 4.34, 35.92], [5.86, 4.34, 35.23], [2.27, 4.34, 35.24], [0.47, 4.33, 34.51], [2.74, 2.75, 34.24], [5.37, 0.88, 34.26], [5.38, 3.42, 33.59], [2.79, 0.2, 33.62], [0.46, 1.79, 33.3], [2.26, 1.77, 32.65], [5.83, 1.8, 32.64], [4.04, 1.84, 31.95], [6.35, 0.28, 31.58], [1.72, 3.31, 31.57], [1.82, 0.81, 31.0], [6.24, 2.72, 30.99], [3.99, 4.45, 30.96], [5.84, 9.22, 30.15], [2.28, 9.25, 30.19], [0.46, 9.28, 29.46], [2.69, 4.7, 28.46], [5.5, 10.12, 28.47]], "relaxed_positions_A": [[1.71, 5.08, 6.89], [5.47, 5.08, 6.9], [0.0, 7.41, 8.88], [0.0, 2.74, 8.86], [3.59, 5.08, 8.54], [3.58, 2.52, 8.63], [3.59, 7.62, 8.65], [5.4, 0.01, 10.4], [1.77, 0.0, 10.4], [5.35, 5.07, 10.46], [1.83, 5.07, 10.46], [3.59, 2.57, 12.22], [3.59, 7.57, 12.23], [0.0, 0.0, 12.24], [7.17, 7.6, 12.28], [0.0, 2.54, 12.28], [1.79, 5.07, 14.03], [5.38, 5.07, 14.03], [1.8, 0.0, 14.04], [5.38, 0.0, 14.04], [0.0, 7.61, 15.83], [7.17, 2.54, 15.83], [3.59, 5.07, 15.83], [3.59, 2.53, 15.83], [3.59, 7.61, 15.83], [5.38, 0.0, 17.62], [1.8, 0.0, 17.62], [5.38, 5.07, 17.63], [1.79, 5.07, 17.63], [3.59, 2.54, 19.42], [3.59, 7.61, 19.42], [0.0, 0.0, 19.42], [0.0, 7.6, 19.42], [0.0, 2.54, 19.42], [1.79, 5.07, 21.21], [5.38, 5.07, 21.21], [1.8, 0.0, 21.21], [5.38, 0.0, 21.21], [7.17, 7.62, 23.01], [7.19, 2.58, 23.04], [3.59, 5.11, 23.0], [3.63, 2.55, 23.05], [3.56, 7.66, 22.99], [5.2, 0.01, 25.39], [1.46, 0.02, 24.89], [5.43, 5.22, 24.76], [1.75, 5.11, 24.77], [3.77, 3.05, 26.55], [3.38, 7.38, 26.66], [7.1, 10.17, 26.85], [7.19, 7.71, 26.48], [7.14, 2.51, 26.45], [2.58, 0.72, 28.21], [5.52, 6.16, 28.71], [5.21, 7.75, 49.06], [2.87, 5.97, 49.03], [0.45, 6.89, 48.26], [2.28, 6.81, 47.57], [5.8, 6.96, 47.57], [4.04, 6.9, 46.71], [6.25, 5.23, 46.8], [1.83, 8.54, 46.8], [1.69, 5.93, 45.98], [6.39, 7.85, 45.99], [4.04, 9.43, 45.79], [5.83, 9.45, 45.09], [2.25, 9.4, 45.1], [0.45, 9.43, 44.41], [2.74, 7.78, 44.21], [5.34, 6.0, 44.21], [5.33, 8.52, 43.49], [2.75, 5.27, 43.49], [0.45, 6.89, 43.29], [2.25, 6.89, 42.57], [5.83, 6.89, 42.58], [4.04, 6.89, 41.89], [6.36, 5.25, 41.7], [1.72, 8.53, 41.7], [1.72, 6.0, 40.98], [6.36, 7.78, 40.98], [4.04, 9.43, 40.79], [5.83, 9.43, 40.11], [2.25, 9.43, 40.11], [0.45, 9.42, 39.43], [2.77, 7.79, 39.24], [5.31, 6.0, 39.24], [5.3, 8.53, 38.51], [2.77, 5.25, 38.52], [0.45, 6.89, 38.33], [2.25, 6.89, 37.65], [5.83, 6.89, 37.65], [4.04, 6.89, 36.96], [6.36, 5.25, 36.77], [1.72, 8.53, 36.78], [1.72, 6.0, 36.05], [6.36, 7.78, 36.05], [4.04, 9.43, 35.87], [5.83, 9.43, 35.18], [2.25, 9.43, 35.18], [0.46, 9.42, 34.5], [2.71, 7.82, 34.29], [5.32, 5.95, 34.27], [5.37, 8.49, 33.57], [2.7, 5.29, 33.57], [0.42, 6.88, 33.32], [2.21, 6.92, 32.68], [5.8, 6.84, 32.65], [4.0, 6.96, 31.99], [6.25, 5.28, 31.67], [1.78, 8.56, 31.82], [1.69, 6.05, 31.06], [6.28, 7.79, 31.02], [4.1, 9.62, 30.86], [5.71, 4.22, 30.07], [2.19, 4.47, 30.16], [0.41, 4.26, 29.5], [2.72, 7.93, 29.17], [5.18, 3.05, 28.82], [5.21, 2.68, 49.06], [2.87, 0.9, 49.03], [0.45, 1.82, 48.26], [2.28, 1.74, 47.57], [5.8, 1.89, 47.57], [4.04, 1.82, 46.71], [6.25, 0.16, 46.8], [1.83, 3.47, 46.8], [1.69, 0.86, 45.98], [6.39, 2.78, 45.99], [4.04, 4.36, 45.79], [5.83, 4.38, 45.09], [2.25, 4.33, 45.1], [0.45, 4.35, 44.41], [2.74, 2.71, 44.21], [5.34, 0.93, 44.21], [5.33, 3.44, 43.49], [2.75, 0.19, 43.49], [0.45, 1.82, 43.29], [2.25, 1.82, 42.57], [5.83, 1.82, 42.58], [4.04, 1.82, 41.89], [6.36, 0.18, 41.7], [1.72, 3.46, 41.7], [1.72, 0.93, 40.98], [6.36, 2.71, 40.98], [4.04, 4.35, 40.79], [5.83, 4.35, 40.11], [2.25, 4.36, 40.11], [0.45, 4.35, 39.43], [2.77, 2.71, 39.24], [5.31, 0.92, 39.24], [5.3, 3.46, 38.51], [2.77, 0.17, 38.52], [0.45, 1.82, 38.33], [2.25, 1.82, 37.65], [5.83, 1.82, 37.65], [4.04, 1.82, 36.96], [6.36, 0.18, 36.77], [1.72, 3.46, 36.78], [1.72, 0.93, 36.05], [6.36, 2.71, 36.05], [4.04, 4.35, 35.87], [5.83, 4.35, 35.18], [2.25, 4.36, 35.18], [0.45, 4.36, 34.49], [2.73, 2.77, 34.25], [5.35, 0.88, 34.26], [5.34, 3.43, 33.61], [2.76, 0.22, 33.6], [0.48, 1.8, 33.36], [2.26, 1.81, 32.65], [5.85, 1.84, 32.7], [4.06, 1.85, 32.02], [6.39, 0.26, 31.72], [1.75, 3.38, 31.68], [1.84, 0.89, 31.02], [6.34, 2.76, 31.17], [3.96, 4.43, 30.92], [5.86, 9.43, 30.22], [2.3, 9.35, 30.16], [0.46, 9.44, 29.5], [2.73, 4.71, 28.46], [5.38, 9.72, 28.45]], "largest_force_eV_per_A": 0.075}, "notes_on_the_results": {"warnings": ["Rb₂TeCl₆'s bare levels, and so the dipole, are those of its partly filled plane, and may be far from a real surface's. So may the line-up, where the crystals hardly bond.", "Alone, the slab of TeO₃ has states deep in its gap, as a face that isn't fully reconstructed does. Its bare levels, the dipole and the work may therefore be far from a real surface's, and so may the line-up where the crystals hardly bond.", "The joined cell has rearranged, moving an atom of Cl in Rb₂TeCl₆ by 4.0 Å and an atom of O in TeO₃ by 3.0 Å, and another search could end elsewhere.", "The crystals have begun to react or mix, and the values include that. These atoms have lost at least half of their shortest bonds to their own crystal, and are bonded to the other: 1 Cl of Rb₂TeCl₆ (from Te to Te)."]}, "run_times": ["structure search with the learned potential PET-MAD and D3 (182 atoms): 700 s on 16 vCPUs (AMD EPYC).", "r²SCAN+rVV10 potentials and edges of a bulk crystal in our DFT code, 2 runs (8 to 9 atoms): 5 to 7 s each on 16 vCPUs (AMD EPYC, Intel Xeon).", "HSE06 band edges of a bulk crystal in our DFT code, 2 runs (8 to 9 atoms): 7 to 11 s each on 16 vCPUs (AMD EPYC).", "r²SCAN+rVV10 relaxation of a slab in our DFT code, 3 runs (54 to 182 atoms): 20 to 717 s each on 16 vCPUs (AMD EPYC).", "r²SCAN+rVV10 single point of a slab in our DFT code, 3 runs (54 to 182 atoms): 57 to 163 s each on 16 vCPUs (AMD EPYC, Intel Xeon)."]}